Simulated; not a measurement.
{"film": "amorphous In–Ga–Zn oxide (In:Ga:Zn = 1:2:1)", "defect": "an oxygen vacancy", "series": "Oxygen vacancies in amorphous In–Ga–Zn oxide (In:Ga:Zn = 1:2:1), from site to site", "method": "Plane-wave PAW DFT in our DFT code, at the one k-point (¼, ¼, ¼) and at the film's own fixed lattice. r²SCAN found the structures, with the middle of a smooth cutoff at 330 eV in the searches and then at 540 eV. HSE06, DD-PBE0 and HISS are single points at those structures, at 510 eV. DD-PBE0 has 1/ε∞ = 0.287 of exact exchange, by the film's calculated ε∞, and HISS is a double range-separated hybrid. An even number of electrons was relaxed without spin, and then tested for a lower magnetic state in r²SCAN, but in the hybrids only at saddles with a narrow gap. \"HSE06, relaxed\" is no single point, but has each structure converged again in HSE06. At each charge DFT relaxed starting structures about the site, and for a full shell that stayed there a learned potential proposed more. The lowest form at the site was taken, which needn't be the lowest in the cell. Where hops were searched, it then settled, step by step, into any lower minimum that it reaches with its electrons kept, either over less than 0.2 eV or, if that minimum is no hop away, by a way no higher than its lowest hop. Values are for the settled form unless they say otherwise. A vacancy lies at that O site of the perfect film which is left over when all O are matched to those by the least movement, so it can move while trapped electrons stay on some of the same metals. An ionised one often settles at another site, and its main level then includes that move. Annealing, which wasn't done, would let an ionised one find lower sites and the glass close up further about it, and so raise its levels. A hop moves an O or H by over 1.5 Å to another site, or changes what an H is bonded to. It keeps any trapped electrons at every minimum and saddle on its way, and in r²SCAN has a barrier back of at least 0.15 eV. Its barrier is r²SCAN's highest saddle over the start, with no zero-point energy or correction for images. Where it has several, those within 0.1 eV of that one were tested too, and some lower ones, as where its prefactor is large. Its rate adds the waiting time over any of them that lengthens the wait by a quarter or more in some method. An untested one may still be the slowest. A rate is along that one way, and counts no time in any minimum but the start. A hop's end may fall further. A single hop may be undone, so these aren't the activation energies of diffusion. Climbing-image nudged elastic bands (NEBs) ran towards the likeliest neighbouring minima. A saddle was sought at each hump, and any that converged was relaxed down both sides, until saddles, or NEBs with no hump, joined the two ends, or a few rounds had run. The lowest hops found are given, with each sort of end in turn. Rates are from harmonic transition-state theory with quantum modes and no thermal expansion, times Skodje and Truhlar's tunnelling factor for a parabolic barrier. A prefactor is one saddle's rate divided by exp(−barrier/kT), so it includes the zero-point energy, which the barrier leaves out. Every method's rate has r²SCAN's prefactor, in which any other mode within 15 cm⁻¹ of zero counts as 15. The modes are the whole cell's, at the lower cutoff. Structures and charges are r²SCAN's. In, Ga and Zn count as bonded to O within 2.65, 2.35 and 2.5 Å, and to H within 2.45, 2.2 and 2.25. A bond to O is broken or made if it passes that by 0.15 Å on both sides. Coordinates are in Å from the O, the vacant site, the H or the middle of two H.", "film's_making": "The film is modelled by 8 cubic, periodic and stoichiometric cells of 171 atoms, with no surface and no hydrogen of their own. A learned potential cooled each from a melt, at 10 K/ps from 1,900 to 700 K, at no pressure. r²SCAN relaxed the cells to zero pressure, though a cube keeps a shear stress of about 1 GPa, and aged them: it put a vacancy (neutral, and +2) or a proton at each O, or a hydride beside each metal atom, relaxed, undid that and relaxed again, and kept any form that was over 0.04 eV lower with no O–O or metal–metal bond. A wider search can still find lower ones. A sputtered or ALD film isn't made so, and its structure may differ.", "known_errors": "At 34 sites r²SCAN's search was repeated with twice the effort and another seed. Of their 50 lowest barriers, 37 stayed within 0.05 eV. The rest moved by a median of 24%, and three several-fold, mostly as the defect began in another form. At the full cutoff and with opposite finite differences, 12 hops' r²SCAN prefactors moved by 0.08 of a decade (root mean square; 20%), but the harmonic approximation itself wasn't tested. Converged again in cells eight times as large, in r²SCAN at the lower cutoff, 61 barriers moved by 0.10 eV (root mean square; 12% of their mean), and most where the defect rearranges the film widely. Nine more had saddles whose filled level lay over r²SCAN's conduction edge or within 0.3 eV of it, and at least four of those ionised. Even with their electrons kept at the defect, the nine fell by 25% on average (17% in HSE06 at those structures), and two by over 75%. At the same structures, 31 r²SCAN barriers differed in VASP by 0.05 eV (root mean square; 6%). Against the RPA at the same structures, 36 barriers of defects with H were on average 12% lower in r²SCAN, and 7 to 8% in HSE06 and DD-PBE0, while HISS's scattered by 12%. For 24 of bare vacancies, the root mean square difference was 5% in HSE06 and DD-PBE0, 10% in r²SCAN and 14% in HISS. ", "lab_check": "We found no measured barrier or rate that is known to be this defect's, so these values are unchecked. Models of films' anneals and transistors' drift that were built on like calculations have missed their tests against measurements.", "cell": {"atoms": "In18 Ga36 Zn18 O99", "side_Å": 12.81, "film's_density_g/cm³": 5.66}, "site": "cell 7, site 73 (InGa3), an O that was chosen at random, apart from its cell's others", "charges": [{"charge": "+2", "start": {"vacant_O_site_in_the_perfect_film": {"its_metals_(and_how_many_O_each_has)": "Ga at 2.03 Å (5 O), Ga at 2.04 Å (5 O), Ga at 2.08 Å (5 O), In at 2.15 Å (5 O)", "Bader_charge_e": -1.32, "electron's_potential_energy_over_the_mean_at_O_eV": -0.11}}, "search": "11 relaxations at neighbouring places, 26 NEBs and 21 saddles", "hops": [{"hop": "the vacancy moves", "saddles_on_the_way": 1, "film's_change": {"furthest_move": "O by 1.74 Å", "move_over_0.5_Å": "3 O and 1 In", "bonds_broken": "2 In–O and 2 Ga–O", "bonds_made": "2 In–O and 1 Ga–O"}, "saddle": {"its_unstable_mode_moves_most": "O", "moving_O's_metals": "Ga at 1.81 Å (4 O), In at 2.05 Å (5 O), Ga at 2.17 Å (5 O)", "atoms_within_3.5_Å_of_the_moving_O_xyz": "O 0.00 0.00 0.00; Ga -1.73 -0.42 -0.34; In 1.44 -1.43 -0.25; Ga 1.39 1.60 -0.48; O 1.58 1.35 1.44; O 2.48 0.19 -1.19; O -2.12 0.92 -1.54; Ga 0.34 1.08 2.77; O -1.87 -2.00 -1.37; O 0.23 2.57 -1.66; O -2.82 -0.80 1.11; O 0.99 -2.53 1.97; Ga -0.89 1.60 -2.86", "imaginary_wavenumber_cm⁻¹": 16}, "end": {"metals_about_the_emptied_site": "In2Ga2"}, "end_over_the_start_eV": {"r²SCAN": -0.1, "HSE06": -0.09, "DD-PBE0": -0.09, "HISS": -0.11, "HSE06, relaxed": -0.09}, "barrier_eV": {"r²SCAN": 0.39, "HSE06": 0.38, "DD-PBE0": 0.38, "HISS": 0.4}, "barrier's_range_across_methods": {"eV": 0.02, "percent_of_their_mean": 5}, "zero-point_change_eV": 0.0, "rates": {"100 °C": {"prefactor_THz": 5.7, "log10_of_the_rate_per_second": {"r²SCAN": 7.5, "HSE06": 7.6, "DD-PBE0": 7.6, "HISS": 7.4}, "range_in_decades": 0.3}, "250 °C": {"prefactor_THz": 6.2, "log10_of_the_rate_per_second": {"r²SCAN": 9.0, "HSE06": 9.1, "DD-PBE0": 9.1, "HISS": 8.9}, "range_in_decades": 0.2}, "400 °C": {"prefactor_THz": 6.4, "log10_of_the_rate_per_second": {"r²SCAN": 9.9, "HSE06": 10.0, "DD-PBE0": 9.9, "HISS": 9.8}, "range_in_decades": 0.2}}, "notes": ["At the saddle, a run in relaxed HSE06 failed."]}, {"hop": "the vacancy moves", "saddles_on_the_way": 3, "at_the_highest": "a rearrangement on the way", "film's_change": {"furthest_move": "In by 1.61 Å", "move_over_0.5_Å": "1 In, 5 O and 2 Ga", "bonds_broken": "4 In–O, 3 Ga–O and 1 Zn–O", "bonds_made": "4 In–O, 2 Ga–O and 2 Zn–O"}, "saddle": {"its_unstable_mode_moves_most": "In", "moving_O's_metals": "Ga at 1.81 Å (4 O), Ga at 2.01 Å (4 O), In at 2.27 Å (5 O)", "atoms_within_3.5_Å_of_the_moving_O_xyz": "O 0.00 0.00 0.00; Ga -1.67 -0.18 -0.69; Ga 0.20 1.09 1.67; In 1.55 -1.07 -1.27; O 1.63 1.87 0.81; O 0.50 -0.23 2.89; O -1.91 1.14 -1.94; Ga 1.70 2.18 -1.03; O -2.89 -0.51 0.66; O -1.86 -1.79 -1.65; O 2.98 -1.05 0.29; O 2.57 0.67 -1.74; O 0.86 -3.03 -0.94; In -0.76 -1.94 2.58; O -1.33 1.85 2.62", "imaginary_wavenumber_cm⁻¹": 38}, "end": {"metals_about_the_emptied_site": "InGa2"}, "end_over_the_start_eV": {"r²SCAN": -0.34, "HSE06": -0.39, "DD-PBE0": -0.42, "HISS": -0.51, "HSE06, relaxed": -0.41}, "barrier_eV": {"r²SCAN": 0.66, "HSE06": 0.65, "DD-PBE0": 0.66, "HISS": 0.61}, "barrier's_range_across_methods": {"eV": 0.05, "percent_of_their_mean": 7}, "zero-point_change_eV": 0.0, "other_saddles_that_slow_it": [{"over_r²SCAN's_highest_eV": {"r²SCAN": -0.07, "HSE06": -0.03, "DD-PBE0": -0.02, "HISS": 0.02}, "imaginary_wavenumber_cm⁻¹": 57, "zero-point_change_eV": -0.01, "prefactor_THz": {"100 °C": 21.0, "250 °C": 22.0, "400 °C": 23.0}}], "rates": {"100 °C": {"prefactor_THz": 12.0, "log10_of_the_rate_per_second": {"r²SCAN": 4.2, "HSE06": 4.2, "DD-PBE0": 4.1, "HISS": 4.5}, "range_in_decades": 0.4}, "250 °C": {"prefactor_THz": 14.0, "log10_of_the_rate_per_second": {"r²SCAN": 6.8, "HSE06": 6.7, "DD-PBE0": 6.7, "HISS": 7.0}, "range_in_decades": 0.3}, "400 °C": {"prefactor_THz": 14.0, "log10_of_the_rate_per_second": {"r²SCAN": 8.2, "HSE06": 8.1, "DD-PBE0": 8.1, "HISS": 8.3}, "range_in_decades": 0.2}}, "notes": ["At the saddle, a run in relaxed HSE06 failed.", "Its rates count the other saddle given too, while the barrier and the prefactor beside them are those of r²SCAN's highest alone. A height over it is from single points at both saddles, as the search left them, with spin tested only at a narrow gap."]}, {"hop": "the vacancy moves", "saddles_on_the_way": 3, "film's_change": {"furthest_move": "O by 1.96 Å", "move_over_0.5_Å": "3 O, 1 In, 2 Zn and 1 Ga", "bonds_broken": "2 In–O, 2 Ga–O and 3 Zn–O", "bonds_made": "3 In–O and 2 Zn–O"}, "saddle": {"its_unstable_mode_moves_most": "O", "moving_O's_metals": "Ga at 1.79 Å (4 O), Ga at 1.83 Å (5 O)", "atoms_within_3.5_Å_of_the_moving_O_xyz": "O 0.00 0.00 0.00; Ga -0.68 -1.11 1.22; Ga 0.38 1.02 -1.47; O 1.38 2.23 -0.44; O -0.89 -2.61 0.05; O -1.37 1.20 -2.27; O 0.14 -0.83 2.84; Ga 2.58 1.29 0.68; O 1.40 0.03 -2.63; Zn -2.08 -1.99 -1.33; Ga -2.77 1.24 -1.12; O -2.36 -1.24 2.14; O -3.28 -0.59 -0.82; O -0.75 2.78 1.86", "imaginary_wavenumber_cm⁻¹": 105}, "end": {"metals_about_the_emptied_site": "Ga3"}, "end_over_the_start_eV": {"r²SCAN": 0.66, "HSE06": 0.82, "DD-PBE0": 0.85, "HISS": 0.94, "HSE06, relaxed": 0.82}, "barrier_eV": {"r²SCAN": 0.87, "HSE06": 0.98, "DD-PBE0": 1.0, "HISS": 1.03, "HSE06, relaxed": 0.99}, "barrier's_range_across_methods": {"eV": 0.16, "percent_of_their_mean": 16}, "zero-point_change_eV": -0.05, "other_saddles_that_slow_it": [{"over_r²SCAN's_highest_eV": {"r²SCAN": -0.22, "HSE06": -0.33, "DD-PBE0": -0.35, "HISS": -0.43}, "imaginary_wavenumber_cm⁻¹": 38, "zero-point_change_eV": 0.0, "prefactor_THz": {"100 °C": 12.0, "250 °C": 14.0, "400 °C": 14.0}}], "rates": {"100 °C": {"prefactor_THz": 350.0, "log10_of_the_rate_per_second": {"r²SCAN": 2.7, "HSE06": 1.3, "DD-PBE0": 1.1, "HISS": 0.6, "HSE06, relaxed": 1.2}, "range_in_decades": 2.2}, "250 °C": {"prefactor_THz": 330.0, "log10_of_the_rate_per_second": {"r²SCAN": 6.0, "HSE06": 5.1, "DD-PBE0": 4.9, "HISS": 4.6, "HSE06, relaxed": 5.0}, "range_in_decades": 1.5}, "400 °C": {"prefactor_THz": 320.0, "log10_of_the_rate_per_second": {"r²SCAN": 7.8, "HSE06": 7.2, "DD-PBE0": 7.0, "HISS": 6.8, "HSE06, relaxed": 7.1}, "range_in_decades": 1.0}}, "notes": ["Its rates count the other saddle given too, while the barrier and the prefactor beside them are those of r²SCAN's highest alone. A height over it is from single points at both saddles, as the search left them, with spin tested only at a narrow gap. Relaxed HSE06 takes HSE06's."]}]}, {"charge": "0", "start": {"vacant_O_site_in_the_perfect_film": {"its_metals_(and_how_many_O_each_has)": "Ga at 2.03 Å (5 O), Ga at 2.04 Å (5 O), Ga at 2.08 Å (5 O), In at 2.15 Å (5 O)", "Bader_charge_e": -1.32, "electron's_potential_energy_over_the_mean_at_O_eV": -0.11}, "trapped_electrons": {"of_the_highest_filled_level": "Ga with 3 O has 21% (and gains 0.62 e), In with 4 O has 19% (and gains 0.58 e)", "closest_of_those_metals": "Ga–In at 2.70 Å, against 3.72 in the perfect film"}}, "search": "12 relaxations at neighbouring places, 15 NEBs and 17 saddles", "ionising": "It can give electrons to the conduction band. In r²SCAN the lowest such way found has its top 0.30 eV over the start. That is only an upper bound, and has no rate, since the band lies well over its true edge at this k-point.", "hops": "None with a converged saddle and its electrons trapped all the way was found within about 3.5 eV, which doesn't show that there is none."}], "note_on_the_runs": "A run of rough relaxations has up to four, with the time of all and the steps of the longest.", "run_times": ["rough r²SCAN relaxations of a search, in our DFT code, 6 runs (170 atoms): 244 to 415 s each on 8 vCPUs (AMD EPYC).", "rough r²SCAN bands, with their saddles and descents, in our DFT code, 41 runs (170 atoms): 132 to 2,197 s each on 8 vCPUs (AMD EPYC).", "r²SCAN saddle search and single point, in our DFT code, 4 runs (170 atoms): 213 to 416 s each on 8 vCPUs (AMD EPYC).", "single points in HSE06, DD-PBE0, HISS, with the search for lower states, in our DFT code, 6 runs (170 atoms): 38 to 59 s each on one H200.", "r²SCAN relaxation and single point, in our DFT code, 3 runs (170 atoms): 166 to 211 s each on 8 vCPUs (AMD EPYC).", "HSE06 relaxation and single point, in our DFT code, 3 runs (170 atoms): 24 to 29 s each on one H200.", "the whole cell's rough r²SCAN force constants, by finite differences, in our DFT code, 4 runs (170 atoms): 162 to 170 s each on one H200.", "HSE06 saddle search and single point, in our DFT code (170 atoms): 30 s on one H200.", "the whole cell's rough r²SCAN force constants, by finite differences, in our DFT code, 2 runs (170 atoms): 169 to 180 s each on one H100.", "single points in r²SCAN, HSE06, DD-PBE0, HISS, with the search for lower states, in our DFT code, 4 runs (170 atoms): 40 to 111 s each on one H100."]}